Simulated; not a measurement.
{"formula": "Na4MgGe2S6", "space_group": "C2", "property": "Bader charges", "method": {"name": "r²SCAN, with Bader's analysis of the density", "program": "our DFT code", "known_error": "In our tests on over 100 crystals, our DFT code's and VASP's mean charges of an element differed by 0.01 e in the median, and by about 0.3 e at most, in perchlorates, where our DFT code's match a calculation with all the electrons."}, "notes": ["A Bader charge is not an oxidation state: in a salt it's usually smaller, and in an alloy it also counts how the atoms share the space.", "Our own script averages the atoms' charges, and gives any maximum of the density on a bond between two like atoms of a non-metal or metalloid to those atoms.", "The remaining notes are on the crystal's structure and ground state.", "The gap in r²SCAN is typically 20 to 30% too narrow, by our tests."], "structure": {"cell": {"a": 7.443, "b": 11.422, "c": 6.795, "beta": 106.76}, "sites": [["Na", "2a", 0, 0, 0], ["Na", "2a", 0, 0.3159, 0], ["Na", "2a", 0, 0.675, 0], ["Na", "2b", 0, 0.8491, 0.5], ["Mg", "2b", 0, 0.4843, 0.5], ["Ge", "4c", 0.1674, 0.162, 0.5556], ["S", "4c", 0.2224, 0.5059, 0.2551], ["S", "4c", 0.2276, 0.6522, 0.7173], ["S", "4c", 0.2345, 0.3296, 0.7324]], "relaxed_in": "r²SCAN", "starting_structure": "a guess, made by putting other elements into another crystal's structure, and relaxing or resizing it with learned potentials"}, "values": {"mean_charges_e": {"Na": 0.87, "Mg": 1.71, "Ge": 1.08, "S": -1.22}, "mean_basin_volumes_Å3": {"Na": 9.5, "Mg": 6.1, "Ge": 14.3, "S": 34.0}}, "ground_state": {"method": "r²SCAN", "program": "our DFT code", "energy_above_hull_meV_per_atom": 0, "magnetic_order": "none"}, "run_times": {"this_property": ["Our DFT code, r²SCAN single point with Bader charges (13 atoms, 150 k-points): 22 s on 4 vCPUs (Intel Xeon)."]}}